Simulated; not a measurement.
{"film": "amorphous InGaZnO₄ of low density (5.53 g/cm³)", "defect": "one added F", "series": "Added F atoms in amorphous InGaZnO₄ of low density (5.53 g/cm³), from site to site", "method": "Plane-wave PAW DFT in our DFT code, at the one k-point (¼, ¼, ¼) and at the film's own fixed lattice. r²SCAN found the structures, with the middle of a smooth cutoff at 330 eV in the searches and then at 540 eV. HSE06, DD-PBE0 and HISS are single points at those structures, at 510 eV. DD-PBE0 has 1/ε∞ = 0.292 of exact exchange, by the film's calculated ε∞, and HISS is a double range-separated hybrid. An even number of electrons was relaxed without spin, and then tested for a lower magnetic state in r²SCAN, but not in the hybrids. \"HSE06, relaxed\" is no single point, but has each structure converged again in HSE06. At each charge DFT relaxed starting structures about the site. Where a first round of those gave a form of the wanted sort, with an even number of electrons, a learned potential proposed more. The lowest form of that sort was taken, which needn't be the lowest in the cell. Where hops were searched, it then settled, step by step, into any lower minimum that it reaches with its charge kept, either over less than 0.2 eV or, if that minimum is no hop away, by a way no higher than its lowest hop. The film wasn't annealed about it. Only the ion F⁻ was searched, between the film's atoms or in the place of an O that it pushes out. The first starts lay within about 3.5 Å of the chosen O, and were followed wherever they relaxed to. A hop moves the defect by over 1.5 Å, or changes which anions are bonded to each other. It keeps its charge all the way, and in r²SCAN has a barrier back of at least 0.15 eV. Ways on which the charge leaves for a band weren't aimed at, and don't count. A move of under 2.5 Å counts only if the ion both loses a metal and gains one. Changing places with an O was hardly searched. A hop may only cross the void that it's in, and leaving that can take several times as much, so the lowest doesn't show how mobile it is. A hop's barrier is r²SCAN's highest saddle over the start, with no zero-point energy or correction for images. Where it has several, those within 0.1 eV of that one were tested too, and some lower ones, as where its prefactor is large. Its rate adds the waiting time over any of them that lengthens the wait by a quarter or more in some method. An untested one may still be the slowest. A rate is along that one way, and counts no time in any minimum but the start. A hop's end may fall further. A single hop may be undone, so these aren't the activation energies of diffusion. Climbing-image nudged elastic bands (NEBs) ran towards the likeliest neighbouring minima. A saddle was sought at each hump, and any that converged was relaxed down both sides, until saddles, or NEBs with no hump, joined the two ends, or a few rounds had run. The lowest hops found are given, with each sort of end in turn. Rates are from harmonic transition-state theory with quantum modes and no thermal expansion, times Skodje and Truhlar's tunnelling factor for a parabolic barrier. A prefactor is one saddle's rate divided by exp(−barrier/kT), so it includes the zero-point energy, which the barrier leaves out. Every method's rate has r²SCAN's prefactor, in which any other mode within 15 cm⁻¹ of zero counts as 15. The modes are the whole cell's, at the lower cutoff. Structures and charges are r²SCAN's. A way that was still unjoined after a few rounds of NEBs was dropped, unless those put it under every joined hop, in which case more were run. In, Ga and Zn count as bonded to O, F or N within 2.65, 2.35 and 2.5 Å, and to Cl within 0.35 more. Two anions are bonded within 2.1 Å, or 2.3 with Cl. A metal's count of O leaves out an added O₂. Its bond to O is broken or made if it passes that length by 0.15 Å on both sides.", "film's_making": "The film is modelled by 8 cubic, periodic and stoichiometric cells of 168 atoms, with no surface and no hydrogen of their own. A learned potential cooled each from a melt, at 10 K/ps from 1,900 to 700 K, in a swollen box that it then released, which left it less dense, with wider voids. r²SCAN relaxed the cells to zero pressure, though a cube keeps a shear stress of about 1 GPa, and aged them: it put a vacancy (neutral, and +2) or a proton at each O, or a hydride beside each metal atom, relaxed, undid that and relaxed again, and kept any form that was over 0.04 eV lower with no O–O or metal–metal bond. A wider search can still find lower ones. A sputtered or ALD film isn't made so, and its structure may differ.", "known_errors": "At 14 sites of seven such defects in two compositions, r²SCAN's search was repeated with about twice the starts and paths. Two, of F and Cl in an O's place, found lower starts and hadn't ended. Of the others' 14 lowest barriers, eight stayed within 0.05 eV, and six fell, by 3 to 23%, so a lower hop is often missed. Converged again in cells four times as large, in r²SCAN at the lower cutoff, 13 barriers moved by 0.06 eV (root mean square; 4% of their mean), and one of them by about 20%. Another, which moves 26 atoms, didn't converge there. At the same structures, 94 r²SCAN barriers, none of them O₂'s, differed in VASP by 0.05 eV (root mean square; 4% of their mean), and the oxide ion's by 9%. Against the RPA at the same structures, 131 barriers of F, Cl, N₂ and the oxide ion differed by 8% in r²SCAN, 4% in HSE06, 5% in DD-PBE0 and 14% in HISS (root mean squares, over their mean of 1.3 eV). These defects' prefactors weren't tested, and nor was the harmonic approximation.", "lab_check": "We know of no measured barrier or rate that is surely this defect's, so these values are unchecked.", "cell": {"atoms": "In24 Ga24 Zn24 O96", "side_Å": 12.94, "film's_density_g/cm³": 5.53}, "site": "cell 2, site 166, an O that was chosen at random, apart from its cell's others", "charges": [{"charge": "−1", "start": {"it_is": "a fluoride ion", "its_anions": [{"atom": "F", "its_metals_(and_how_many_O_each_has)": "Ga at 2.01 Å (4 O), In at 2.26 Å (5 O)", "Bader_charge_e": -0.81}]}, "search": "21 relaxations at neighbouring places, 28 NEBs and 20 saddles, some of which may be the same", "hops": [{"hop": "F moves to another place", "its_move_Å": 3.24, "its_metals": {"kept": "none", "lost": "InGa", "gained": "InGa"}, "saddles_on_the_way": 1, "film's_change": {"furthest_move": "F by 3.24 Å", "move_over_0.5_Å": "1 F, 2 O and 1 Zn", "bonds_broken": "3 In–O and 1 Zn–O", "bonds_made": "1 Ga–O and 4 Zn–O"}, "saddle": {"its_unstable_mode_moves_most": "F", "its_anions": [{"atom": "F", "its_metals_(and_how_many_O_each_has)": "Ga at 1.98 Å (4 O), In at 2.07 Å (5 O), Zn at 2.22 Å (4 O)", "Bader_charge_e": -0.8}], "atoms_within_3.5_Å_of_the_moving_F_xyz": "F 0.00 0.00 0.00; Ga 1.34 0.82 1.20; In -1.46 0.34 -1.43; Zn -1.03 -0.85 1.77; O 0.87 -0.92 2.04; O 0.63 0.05 -2.40; O -2.34 -0.81 0.23; O 0.30 2.33 1.03; O 2.66 0.20 0.07; Zn -1.55 2.41 1.20; O -2.07 0.77 2.35; In 2.37 1.34 -1.75; O -1.60 -1.60 -2.35; O -2.63 1.96 -0.55; In 0.78 -2.05 -2.51"}, "end": {"it_is": "a fluoride ion", "its_anions": [{"atom": "F", "its_metals_(and_how_many_O_each_has)": "Ga at 1.98 Å (5 O), In at 2.08 Å (5 O)", "Bader_charge_e": -0.8}]}, "end_over_the_start_eV": {"r²SCAN": 1.45, "HSE06": 1.43, "DD-PBE0": 1.42, "HISS": 1.48, "HSE06, relaxed": 1.41}, "barrier_eV": {"r²SCAN": 1.83, "HSE06": 1.77, "DD-PBE0": 1.75, "HISS": 1.73, "HSE06, relaxed": 1.73}, "barrier's_range_across_methods": {"eV": 0.1, "percent_of_their_mean": 6}, "notes": ["It has no rates, as the start or the saddle has another imaginary mode, or the saddle none."]}, {"hop": "F moves to another place", "its_move_Å": 3.12, "its_metals": {"kept": "none", "lost": "InGa", "gained": "InGaZn"}, "saddles_on_the_way": 3, "film's_change": {"furthest_move": "F by 3.12 Å", "move_over_0.5_Å": "1 F, 3 O, 1 Zn, 1 In and 1 Ga", "bonds_broken": "2 In–O, 1 Ga–O and 3 Zn–O", "bonds_made": "4 Zn–O"}, "saddle": {"its_unstable_mode_moves_most": "O", "its_anions": [{"atom": "F", "its_metals_(and_how_many_O_each_has)": "In at 2.13 Å (5 O), In at 2.42 Å (6 O)", "Bader_charge_e": -0.81}], "moving_O's_metals": "Ga at 1.75 Å (4 O), Ga at 1.77 Å (4 O)", "atoms_within_3.5_Å_of_the_moving_O_xyz": "O 0.00 0.00 0.00; Ga 1.19 1.14 0.57; Ga -0.57 -0.92 -1.41; O -0.39 -2.52 -0.43; F 0.25 2.09 -1.70; O 0.99 0.95 2.39; O -2.41 -0.43 -1.30; Zn -2.92 0.20 0.55; O 2.90 0.88 -0.09; Zn -1.09 2.83 0.51; O 0.10 -0.49 -3.08; O 0.79 3.00 0.73; O 1.39 -1.90 2.18; In 1.87 -2.67 0.39; O -2.31 1.71 1.64; Zn 2.88 0.00 -1.72", "imaginary_wavenumber_cm⁻¹": 143}, "end": {"it_is": "a fluoride ion", "its_anions": [{"atom": "F", "its_metals_(and_how_many_O_each_has)": "Zn at 1.98 Å (3 O), Ga at 2.14 Å (4 O), In at 2.21 Å (4 O)", "Bader_charge_e": -0.81}]}, "end_over_the_start_eV": {"r²SCAN": 0.43, "HSE06": 0.38, "DD-PBE0": 0.36, "HISS": 0.29, "HSE06, relaxed": 0.37}, "barrier_eV": {"r²SCAN": 1.98, "HSE06": 2.02, "DD-PBE0": 2.03, "HISS": 2.02, "HSE06, relaxed": 2.01}, "barrier's_range_across_methods": {"eV": 0.05, "percent_of_their_mean": 3}, "zero-point_change_eV": -0.02, "rates": {"100 °C": {"prefactor_THz": 180.0, "log10_of_the_rate_per_second": {"r²SCAN": -12.5, "HSE06": -13.0, "DD-PBE0": -13.2, "HISS": -13.0, "HSE06, relaxed": -12.9}, "range_in_decades": 0.7}, "250 °C": {"prefactor_THz": 200.0, "log10_of_the_rate_per_second": {"r²SCAN": -4.8, "HSE06": -5.1, "DD-PBE0": -5.3, "HISS": -5.1, "HSE06, relaxed": -5.0}, "range_in_decades": 0.5}, "400 °C": {"prefactor_THz": 220.0, "log10_of_the_rate_per_second": {"r²SCAN": -0.5, "HSE06": -0.8, "DD-PBE0": -0.9, "HISS": -0.8, "HSE06, relaxed": -0.7}, "range_in_decades": 0.4}}}], "barriers_of_the_other_hops_that_were_found,_in_r²SCAN_at_the_lower_cutoff_eV": [2.1, 2.51, 2.57]}], "note_on_the_runs": "A run of rough relaxations has up to four, with the time of all and the steps of the longest.", "run_times": ["rough r²SCAN relaxations of a search, in our DFT code, 6 runs (169 atoms): 179 to 1,420 s each on 4 vCPUs (AMD EPYC, Intel Xeon).", "rough r²SCAN bands, with their saddles and descents, in our DFT code, 28 runs (169 atoms): 308 to 8,373 s each on 4 vCPUs (AMD EPYC, Intel Xeon).", "r²SCAN saddle search and single point, in our DFT code, 2 runs (169 atoms): 257 to 479 s each on 8 vCPUs (AMD EPYC, Intel Xeon).", "single points in HSE06, DD-PBE0, HISS, with the search for lower states, in our DFT code, 4 runs (169 atoms): 43 to 63 s each on one H100.", "HSE06 saddle search and single point, in our DFT code, 2 runs (169 atoms): 31 to 52 s each on one H100.", "r²SCAN relaxation and single point, in our DFT code, 2 runs (169 atoms): 236 to 473 s each on 8 vCPUs (AMD EPYC, Intel Xeon).", "HSE06 relaxation and single point, in our DFT code, 2 runs (169 atoms): 23 to 32 s each on one H100.", "the whole cell's rough r²SCAN force constants, by finite differences, in our DFT code, 3 runs (169 atoms): 203 to 232 s each on one H100."]}